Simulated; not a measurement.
{"series": "Adsorption of WF6 on AlN(0001)", "what_changes": "how the surface is ended", "about": "These values are gathered from the members' own records, and the series may have further members that aren't given here. A pair of members is compared in the methods that have both. The methods disagree on it if two put it in opposite orders, each by more than any stated margin, and it's otherwise too close to tell if one is within that margin. Signs are counted likewise. A percentage is null where the mean size is within the margin. Agreement between methods doesn't show that they're right.", "quantities": [{"quantity": "adsorption energy, in eV", "methods_and_checks": ["Plane-wave PAW DFT, with one adsorbate in a periodic slab's cell. A learned potential proposed the poses, r²SCAN+rVV10 relaxed the best, and the other functionals took its lowest structure, which they relaxed again on metals and left as it was elsewhere, so another form may be lower in them. Each value is for the lowest structure found in which the adsorbate stays whole, counted from the clean slab and the free adsorbate, and is negative for binding. A member that reacted in every start, or in effect in its lowest structure, is missing. Reactions weren't searched for and no barrier was calculated, so a member with no remark on a lower product may be only metastable too. Members can also differ in their cell, as each one's coverage shows, and unlike surfaces in their slab's thickness and in how fully they're ended."], "members": [{"member": "AlN(0001), with three F for every four top Al atoms", "note": "1.0 per nm²; W bonded to the surface's F at 2.07 Å, with 5 Al–F bonds of the slab opened; its class is unchecked against measurements", "r²SCAN+rVV10": -2.32, "rev-vdW-DF2": -1.64, "RPBE-D3": -1.5, "HSE06-D3": -2.22, "ωB97M-V": -2.11}, {"member": "AlN(0001), with NH₂ on three in four of the top Al atoms and NH₃ on the rest", "note": "1.0 per nm²; W bonded to the surface's N at 1.82 Å, hydrogen-bonded, with 2 N–H bonds of the slab opened; its class is unchecked against measurements", "r²SCAN+rVV10": -1.22, "rev-vdW-DF2": -0.87, "RPBE-D3": -0.79, "HSE06-D3": -1.27, "ωB97M-V": -1.14}, {"member": "AlN(0001), with OH on three in four of the top Al atoms and H₂O on the rest", "note": "1.0 per nm²; W bonded to the surface's O at 1.83 Å, hydrogen-bonded, with 1 O–H bond of the slab opened; counted from a metastable form of the clean slab; its class is unchecked against measurements", "r²SCAN+rVV10": -1.81, "rev-vdW-DF2": -1.46, "RPBE-D3": -0.98, "HSE06-D3": -1.78, "ωB97M-V": -1.66}], "agreement": {"margin": 0.05, "all methods": {"on_each_member's_sign": {"agree": 3, "disagree": 0}, "on_each_pair's_order": {"agree": 3, "disagree": 0}}, "rev-vdW-DF2 against r²SCAN+rVV10": {"on_each_member's_sign": {"agree": 3, "disagree": 0}, "on_each_pair's_order": {"agree": 3, "disagree": 0}, "mean_difference": 0.46, "mean_absolute_difference_as_percent_of_the_mean_size": 25.8, "mean_absolute_difference_in_changes_between_members_as_percent_of_their_mean_size": 30.0}, "RPBE-D3 against r²SCAN+rVV10": {"on_each_member's_sign": {"agree": 3, "disagree": 0}, "on_each_pair's_order": {"agree": 3, "disagree": 0}, "mean_difference": 0.693, "mean_absolute_difference_as_percent_of_the_mean_size": 38.9, "mean_absolute_difference_in_changes_between_members_as_percent_of_their_mean_size": 36.4}, "HSE06-D3 against r²SCAN+rVV10": {"on_each_member's_sign": {"agree": 3, "disagree": 0}, "on_each_pair's_order": {"agree": 3, "disagree": 0}, "mean_difference": 0.0267, "mean_absolute_difference_as_percent_of_the_mean_size": 3.4, "mean_absolute_difference_in_changes_between_members_as_percent_of_their_mean_size": 13.6}, "ωB97M-V against r²SCAN+rVV10": {"on_each_member's_sign": {"agree": 3, "disagree": 0}, "on_each_pair's_order": {"agree": 3, "disagree": 0}, "mean_difference": 0.147, "mean_absolute_difference_as_percent_of_the_mean_size": 8.2, "mean_absolute_difference_in_changes_between_members_as_percent_of_their_mean_size": 11.8}}}]}